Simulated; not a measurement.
{"series": "Thermal ALD on Mo(110) from MoHCp(CO)3", "what_changes": "the co-reactant", "about": "These values are gathered from the members' own records, and the series may have further members that aren't given here. A pair of members is compared in the methods that have both. The methods disagree on it if two put it in opposite orders, each by more than any stated margin, and it's otherwise too close to tell if one is within that margin. Signs are counted likewise. A percentage is null where the mean size is within the margin. Agreement between methods doesn't show that they're right.", "quantities": [{"quantity": "the lowest temperature at which the film grows, limited or not, in K", "methods_and_checks": ["Our own mean-field simulations of thermal ALD on one face of the film, every 25 °C from 50 to 650 °C, with rate constants from plane-wave DFT: rev-vdW-DF2's structures and vibrations, and each functional's single points. Doses are 10 Pa of the precursor for 2 s and 100 Pa of each co-reactant for 10 s. optB88-vdW is close kin to rev-vdW-DF2, and RPBE has no dispersion, which can give a molecule a false barrier to landing. The model has only the film's own surface and buries free carbon only where a quantity says so, so it can miss the decomposition that ends a real window. It assumes that by-products never return, so that an uphill cycle can run, that a dose of Si or B limits itself, and that just one layer of a compound film can react in a cycle, and mixes freely. It also assumes that H and a co-reactant's own species don't crowd the precursor's, though in DFT's layers they do. Many windows rest on that, so a note gives rev-vdW-DF2's value with shared crowding where it differs. Each cycle has its own list of steps, whose choice can change a carbon-bearing precursor's growth hundreds of times, and decide whether there is any. A full layer can jam, since a step's products need their whole size in it, which can give a false lack of growth. Growth can be very sensitive to those sizes: making one residue 7% smaller cut one cycle's a hundredfold, and giving fragments that differ only in H their own sizes, in place of one, moved some onsets by over 200 K, in several functionals alike. Growth counts as the film's where it's near its composition, the precursor doesn't go on depositing with its residues, and no one foreign solid stays favoured, with over one atom a nm² of its foreign elements on the face, through all the doses (in unlimited growth, the precursor's) of the last cycle, or of most of the last ones where they swing. One usually is after some dose, so a real film may be impure. Growth doesn't count as self-limited where a longer dose of the precursor, or of a co-reactant with Al or Zn, was found to raise the deposit steeply, to several layers. All four functionals put every checked deposition from a halide, a carbonyl or RuO4 too far uphill, by about half of its enthalpy's mean size, so a lack of growth, or etching, may be false even where they agree. This model missed our pass mark against published processes (70% of each outcome right, and temperatures within 50 K, better than guessing their median and 75% in order). So did an earlier version, whose cases guided its changes. It ran at its own doses, on flat faces, and is fitted to no case, but wasn't built blind to any. Growth counted, self-limited or not, at any temperature that the paper tried, unless one foreign solid stayed favoured. The figures are rev-vdW-DF2's. Its new cases are too few for a pass. Of 6 processes that grew the metal, it grew it in 3, but all of those are just old cases with one more dose. In 6 that grew an oxide or a nitride, it grew no metal, but nothing else either. For 7 precursors, its temperatures of decomposition were a mean 219 K from the published ones (42% of the absolute temperature; +162 K with its sign), or 120 K (23%; +40 K) if their carbon can become graphite, against 85 K for guessing their median. Many of the published ones are only upper bounds, and one is disputed. On the old cases, which are no test of the changes, it grew the metal in 19 of the 24 that did (RPBE in 4, and rev-vdW-DF2 in 2 if every adsorbate crowds every other), and wrongly in 3 of the 11 that didn't. It was off by 78 K (16%; +58 K) in 18 lowest reported temperatures of growth, against 47 K for guessing, and by 267 K (50%; +255 K) in 8 of decomposition, or 126 K (24%; +37 K) with graphite, against 86 K. Temperatures outside 50 to 650 °C count as those ends, and without graphite 9 of the 15 precursors didn't decompose below 650 °C. Most of the processes that grew the metal burn the ligands of Ru, Rh or Ir, and none confirms the model's growth from a chloride, or of a silicide or an aluminide. The model also missed our pass mark on published processes for Co, Cu, Ni, Pt, W and four nitrides, with no silicide or aluminide among them. They were listed beforehand, but the model was then changed after runs on closely related cycles, and a few weren't calculated. In rev-vdW-DF2 it grew the metal in 13 of 15 that did (7 if every adsorbate crowds every other, and 4 in RPBE), though two of those were only a Cu precursor's own decomposition. The count stayed at 13 until more of nitrogen's steps were added, which made it 14, but that came after these results had been seen, so the gain is no test. It grew the metal in just 2 of 12 more that had been set aside as poorer tests. It grew a conducting nitride in 2 of 10 that did, and only from 450 °C. Of 28 that gave an oxide, another nitride or nothing, it wrongly grew the conductor in 11 (4 with that crowding), and nothing in 14. With O₂ or O₃ as the only co-reactant, all 12 processes of Co, Cu, Ni and W really gave oxides, but it gave the metal in 7. It was off by a mean 122 K (23% of the absolute temperature; +89 K with its sign) in 11 lowest reported temperatures of growth, most of all on the nitrides, against 79 K for guessing their median. In 11 temperatures of decomposition, many only bounds and none on Cu or Ni, it was off by 264 K (51%; +264 K), or 135 K (26%; +84 K) with graphite, against 66 K. Those figures count as 650 °C the 2 that didn't grow below that, and the 7 that didn't decompose (1 with graphite)."], "members": [{"member": "(CH3)2NNH2", "note": "None up to 923 K in rev-vdW-DF2, r²SCAN+rVV10, optB88-vdW and RPBE. The precursor's carbon has no sink in the model's main runs, so any that stays shuts the face, and limits the growth by assumption. A lack of deposition by the precursor alone, or a window's upper end, is therefore no sign that it's stable. In the other limit, if its carbon can also become graphite with no barrier, which may be too easy, the precursor alone first goes on depositing at 250 °C in rev-vdW-DF2. Only bare C atoms and chains become graphite, so any other fragments can jam the face, and delay that by over 100 K."}, {"member": "(CH3)3CNH2", "note": "None up to 923 K in rev-vdW-DF2, r²SCAN+rVV10, optB88-vdW and RPBE. The precursor's carbon has no sink in the model's main runs, so any that stays shuts the face, and limits the growth by assumption. A lack of deposition by the precursor alone, or a window's upper end, is therefore no sign that it's stable. In the other limit, if its carbon can also become graphite with no barrier, which may be too easy, the precursor alone first goes on depositing at 250 °C in rev-vdW-DF2. Only bare C atoms and chains become graphite, so any other fragments can jam the face, and delay that by over 100 K."}, {"member": "CH3CH(CH3)OH", "note": "None up to 923 K in rev-vdW-DF2, r²SCAN+rVV10, optB88-vdW and RPBE. The precursor's carbon has no sink in the model's main runs, so any that stays shuts the face, and limits the growth by assumption. A lack of deposition by the precursor alone, or a window's upper end, is therefore no sign that it's stable. In the other limit, if its carbon can also become graphite with no barrier, which may be too easy, the precursor alone first goes on depositing at 250 °C in rev-vdW-DF2. Only bare C atoms and chains become graphite, so any other fragments can jam the face, and delay that by over 100 K."}, {"member": "CH3CH2I and then H2", "note": "None up to 923 K in rev-vdW-DF2, r²SCAN+rVV10, optB88-vdW and RPBE. The cycles already deposit from 898 K in rev-vdW-DF2 (solid MoC), 823 K in optB88-vdW (solid C) and 598 K in RPBE (solid C), and only the favouring of that solid keeps this from counting. How much of it would form wasn't calculated. The precursor's carbon has no sink in the model's main runs, so any that stays shuts the face, and limits the growth by assumption. A lack of deposition by the precursor alone, or a window's upper end, is therefore no sign that it's stable. In the other limit, if its carbon can also become graphite with no barrier, which may be too easy, the precursor alone first goes on depositing at 250 °C in rev-vdW-DF2. Only bare C atoms and chains become graphite, so any other fragments can jam the face, and delay that by over 100 K."}, {"member": "CH3CH2OH", "note": "None up to 923 K in rev-vdW-DF2, r²SCAN+rVV10, optB88-vdW and RPBE. The precursor's carbon has no sink in the model's main runs, so any that stays shuts the face, and limits the growth by assumption. A lack of deposition by the precursor alone, or a window's upper end, is therefore no sign that it's stable. In the other limit, if its carbon can also become graphite with no barrier, which may be too easy, the precursor alone first goes on depositing at 250 °C in rev-vdW-DF2. Only bare C atoms and chains become graphite, so any other fragments can jam the face, and delay that by over 100 K."}, {"member": "CH3OH", "note": "None up to 923 K in rev-vdW-DF2, r²SCAN+rVV10, optB88-vdW and RPBE. The cycles already deposit from 923 K in optB88-vdW (solid C), and only the favouring of that solid keeps this from counting. How much of it would form wasn't calculated. The precursor's carbon has no sink in the model's main runs, so any that stays shuts the face, and limits the growth by assumption. A lack of deposition by the precursor alone, or a window's upper end, is therefore no sign that it's stable. In the other limit, if its carbon can also become graphite with no barrier, which may be too easy, the precursor alone first goes on depositing at 250 °C in rev-vdW-DF2. Only bare C atoms and chains become graphite, so any other fragments can jam the face, and delay that by over 100 K."}, {"member": "H2", "note": "None up to 923 K in rev-vdW-DF2, r²SCAN+rVV10, optB88-vdW and RPBE. The cycles already deposit from 898 K in rev-vdW-DF2 (solid MoC), 823 K in optB88-vdW (solid C) and 598 K in RPBE (solid C), and only the favouring of that solid keeps this from counting. How much of it would form wasn't calculated. The precursor's carbon has no sink in the model's main runs, so any that stays shuts the face, and limits the growth by assumption. A lack of deposition by the precursor alone, or a window's upper end, is therefore no sign that it's stable. In the other limit, if its carbon can also become graphite with no barrier, which may be too easy, the precursor alone first goes on depositing at 250 °C in rev-vdW-DF2. Only bare C atoms and chains become graphite, so any other fragments can jam the face, and delay that by over 100 K."}, {"member": "H2O", "note": "With shared crowding, none. The cycles already deposit from 598 K in rev-vdW-DF2 (solid MoC), 623 K in r²SCAN+rVV10 (solid MoC), 598 K in optB88-vdW (solid C) and 673 K in RPBE (solid C), and only the favouring of that solid keeps this from counting. How much of it would form wasn't calculated. The precursor's carbon has no sink in the model's main runs, so any that stays shuts the face, and limits the growth by assumption. A lack of deposition by the precursor alone, or a window's upper end, is therefore no sign that it's stable. In the other limit, if its carbon can also become graphite with no barrier, which may be too easy, the precursor alone first goes on depositing at 250 °C in rev-vdW-DF2. Only bare C atoms and chains become graphite, so any other fragments can jam the face, and delay that by over 100 K. Near or below the simulated amounts of O*, DFT's layers rebuild the face or react, so their saturation is unsure, and a real face may go on reacting.", "rev-vdW-DF2": 723.0, "r²SCAN+rVV10": 748.0, "optB88-vdW": 723.0, "RPBE": 823.0}, {"member": "H2O2", "note": "With shared crowding, none. The cycles already deposit from 498 K in rev-vdW-DF2 (solid MoO2), 523 K in r²SCAN+rVV10 (solid MoO2), 498 K in optB88-vdW (solid MoO2) and 473 K in RPBE (solid Mo4O11), and only the favouring of that solid keeps this from counting. How much of it would form wasn't calculated. At 400 °C rev-vdW-DF2 favours solid C after MoHCp(CO)3, by 1.32 eV an atom; and MoO2 after H2O2, by 1.44 eV an atom. The model keeps such atoms on top, for another dose to remove, so a real film may be less pure, or that solid. The precursor's carbon has no sink in the model's main runs, so any that stays shuts the face, and limits the growth by assumption. A lack of deposition by the precursor alone, or a window's upper end, is therefore no sign that it's stable. In the other limit, if its carbon can also become graphite with no barrier, which may be too easy, the precursor alone first goes on depositing at 250 °C in rev-vdW-DF2. Only bare C atoms and chains become graphite, so any other fragments can jam the face, and delay that by over 100 K. Growth counts as self-limited at 250 to 650 °C in RPBE, though it's unlimited at a lower temperature. Only thresholds tell the two apart, so it may still rise in step with the dose. Near or below the simulated amounts of O*, DFT's layers rebuild the face or react, so their saturation is unsure, and a real face may go on reacting.", "rev-vdW-DF2": 648.0, "r²SCAN+rVV10": 698.0, "optB88-vdW": 673.0, "RPBE": 598.0}, {"member": "HCHO", "note": "None up to 923 K in rev-vdW-DF2, r²SCAN+rVV10, optB88-vdW and RPBE. In rev-vdW-DF2 and optB88-vdW it may lie at a temperature above 673 K whose equations couldn't be integrated. With shared crowding, 798 K. The cycles already deposit from 798 K in rev-vdW-DF2 (solid C), 848 K in r²SCAN+rVV10 (solid C) and 773 K in optB88-vdW (solid C), and only the favouring of that solid keeps this from counting. How much of it would form wasn't calculated. The precursor's carbon has no sink in the model's main runs, so any that stays shuts the face, and limits the growth by assumption. A lack of deposition by the precursor alone, or a window's upper end, is therefore no sign that it's stable. In the other limit, if its carbon can also become graphite with no barrier, which may be too easy, the precursor alone first goes on depositing at 250 °C in rev-vdW-DF2. Only bare C atoms and chains become graphite, so any other fragments can jam the face, and delay that by over 100 K. In rev-vdW-DF2 the equations couldn't be integrated at some temperatures up to 400 °C, which count as giving no growth. Near or below the simulated amounts of O*, DFT's layers rebuild the face or react, so their saturation is unsure, and a real face may go on reacting."}, {"member": "HCOOH", "note": "With shared crowding, none. The cycles already deposit from 523 K in rev-vdW-DF2 (solid MoC), 548 K in r²SCAN+rVV10 (solid MoC) and 498 K in optB88-vdW (solid MoO2), and only the favouring of that solid keeps this from counting. How much of it would form wasn't calculated. The precursor's carbon has no sink in the model's main runs, so any that stays shuts the face, and limits the growth by assumption. A lack of deposition by the precursor alone, or a window's upper end, is therefore no sign that it's stable. In the other limit, if its carbon can also become graphite with no barrier, which may be too easy, the precursor alone first goes on depositing at 250 °C in rev-vdW-DF2. Only bare C atoms and chains become graphite, so any other fragments can jam the face, and delay that by over 100 K. At 350 and 525 °C in r²SCAN+rVV10 the cycles don't settle, but swing, and their mean is given. Such swings need the model's uniform layer, and may not be real. Near or below the simulated amounts of O*, DFT's layers rebuild the face or react, so their saturation is unsure, and a real face may go on reacting.", "rev-vdW-DF2": 748.0, "r²SCAN+rVV10": 798.0, "optB88-vdW": 748.0, "RPBE": 798.0}, {"member": "HI and then H2", "note": "None up to 923 K in rev-vdW-DF2, r²SCAN+rVV10, optB88-vdW and RPBE. The cycles already deposit from 898 K in rev-vdW-DF2 (solid MoC), 823 K in optB88-vdW (solid C) and 598 K in RPBE (solid C), and only the favouring of that solid keeps this from counting. How much of it would form wasn't calculated. The precursor's carbon has no sink in the model's main runs, so any that stays shuts the face, and limits the growth by assumption. A lack of deposition by the precursor alone, or a window's upper end, is therefore no sign that it's stable. In the other limit, if its carbon can also become graphite with no barrier, which may be too easy, the precursor alone first goes on depositing at 250 °C in rev-vdW-DF2. Only bare C atoms and chains become graphite, so any other fragments can jam the face, and delay that by over 100 K."}, {"member": "N2H4", "note": "None up to 923 K in rev-vdW-DF2, r²SCAN+rVV10, optB88-vdW and RPBE. With shared crowding, 898 K. The cycles already deposit from 623 K in rev-vdW-DF2 (solid C), 673 K in r²SCAN+rVV10 (solid C), 623 K in optB88-vdW (solid C) and 873 K in RPBE (solid C), and only the favouring of that solid keeps this from counting. How much of it would form wasn't calculated. The precursor's carbon has no sink in the model's main runs, so any that stays shuts the face, and limits the growth by assumption. A lack of deposition by the precursor alone, or a window's upper end, is therefore no sign that it's stable. In the other limit, if its carbon can also become graphite with no barrier, which may be too easy, the precursor alone first goes on depositing at 250 °C in rev-vdW-DF2. Only bare C atoms and chains become graphite, so any other fragments can jam the face, and delay that by over 100 K. Near or below the simulated amounts of NH* and N*, DFT's layers rebuild the face or react, so their saturation is unsure, and a real face may go on reacting."}, {"member": "N2O", "note": "With shared crowding, none. The cycles already deposit from 498 K in rev-vdW-DF2 (solid MoO2), 523 K in r²SCAN+rVV10 (solid MoO2), 498 K in optB88-vdW (solid MoO2) and 473 K in RPBE (solid Mo4O11), and only the favouring of that solid keeps this from counting. How much of it would form wasn't calculated. At 400 °C rev-vdW-DF2 favours solid C after MoHCp(CO)3, by 1.32 eV an atom; and MoO2 after N2O, by 1.63 eV an atom. The model keeps such atoms on top, for another dose to remove, so a real film may be less pure, or that solid. The precursor's carbon has no sink in the model's main runs, so any that stays shuts the face, and limits the growth by assumption. A lack of deposition by the precursor alone, or a window's upper end, is therefore no sign that it's stable. In the other limit, if its carbon can also become graphite with no barrier, which may be too easy, the precursor alone first goes on depositing at 250 °C in rev-vdW-DF2. Only bare C atoms and chains become graphite, so any other fragments can jam the face, and delay that by over 100 K. Growth counts as self-limited at 250 to 650 °C in RPBE, though it's unlimited at a lower temperature. Only thresholds tell the two apart, so it may still rise in step with the dose. Near or below the simulated amounts of O*, DFT's layers rebuild the face or react, so their saturation is unsure, and a real face may go on reacting.", "rev-vdW-DF2": 648.0, "r²SCAN+rVV10": 698.0, "optB88-vdW": 673.0, "RPBE": 598.0}, {"member": "NH3", "note": "None up to 923 K in rev-vdW-DF2, r²SCAN+rVV10, optB88-vdW and RPBE. The cycles already deposit from 798 K in rev-vdW-DF2 (solid MoC), 698 K in r²SCAN+rVV10 (solid C) and 698 K in optB88-vdW (solid C), and only the favouring of that solid keeps this from counting. How much of it would form wasn't calculated. The precursor's carbon has no sink in the model's main runs, so any that stays shuts the face, and limits the growth by assumption. A lack of deposition by the precursor alone, or a window's upper end, is therefore no sign that it's stable. In the other limit, if its carbon can also become graphite with no barrier, which may be too easy, the precursor alone first goes on depositing at 250 °C in rev-vdW-DF2. Only bare C atoms and chains become graphite, so any other fragments can jam the face, and delay that by over 100 K."}, {"member": "NH3 and then H2", "note": "None up to 923 K in rev-vdW-DF2, r²SCAN+rVV10, optB88-vdW and RPBE. The cycles already deposit from 623 K in rev-vdW-DF2 (solid MoC), 648 K in r²SCAN+rVV10 (solid MoC), 673 K in optB88-vdW (solid C) and 598 K in RPBE (solid C), and only the favouring of that solid keeps this from counting. How much of it would form wasn't calculated. The precursor's carbon has no sink in the model's main runs, so any that stays shuts the face, and limits the growth by assumption. A lack of deposition by the precursor alone, or a window's upper end, is therefore no sign that it's stable. In the other limit, if its carbon can also become graphite with no barrier, which may be too easy, the precursor alone first goes on depositing at 250 °C in rev-vdW-DF2. Only bare C atoms and chains become graphite, so any other fragments can jam the face, and delay that by over 100 K."}, {"member": "O2", "note": "With shared crowding, none. The cycles already deposit from 498 K in rev-vdW-DF2 (solid MoO2), 523 K in r²SCAN+rVV10 (solid MoO2), 498 K in optB88-vdW (solid MoO2) and 473 K in RPBE (solid Mo4O11), and only the favouring of that solid keeps this from counting. How much of it would form wasn't calculated. At 400 °C rev-vdW-DF2 favours solid C after MoHCp(CO)3, by 1.32 eV an atom; and MoO2 after O2, by 1.51 eV an atom. The model keeps such atoms on top, for another dose to remove, so a real film may be less pure, or that solid. With O2 or O3 alone, all 12 checked published processes of Co, Cu, Ni and W gave oxides, which can't grow in these cycles, so the growth of metallic Mo is probably false. The precursor's carbon has no sink in the model's main runs, so any that stays shuts the face, and limits the growth by assumption. A lack of deposition by the precursor alone, or a window's upper end, is therefore no sign that it's stable. In the other limit, if its carbon can also become graphite with no barrier, which may be too easy, the precursor alone first goes on depositing at 250 °C in rev-vdW-DF2. Only bare C atoms and chains become graphite, so any other fragments can jam the face, and delay that by over 100 K. Growth counts as self-limited at 250 to 650 °C in RPBE, though it's unlimited at a lower temperature. Only thresholds tell the two apart, so it may still rise in step with the dose. Near or below the simulated amounts of O*, DFT's layers rebuild the face or react, so their saturation is unsure, and a real face may go on reacting.", "rev-vdW-DF2": 648.0, "r²SCAN+rVV10": 698.0, "optB88-vdW": 673.0, "RPBE": 598.0}, {"member": "O2 and then CH3OH", "note": "With shared crowding, none. The cycles already deposit from 448 K in r²SCAN+rVV10 (solid MoO2), 398 K in optB88-vdW (solid MoO2) and 423 K in RPBE (solid MoO2), and only the favouring of that solid keeps this from counting. How much of it would form wasn't calculated. At 275 °C rev-vdW-DF2 favours solid C after MoHCp(CO)3, by 0.84 eV an atom; and MoO2 after O2, by 1.62 eV an atom; and MoC after CH3OH, by 0.34 eV an atom. The model keeps such atoms on top, for another dose to remove, so a real film may be less pure, or that solid. The precursor's carbon has no sink in the model's main runs, so any that stays shuts the face, and limits the growth by assumption. A lack of deposition by the precursor alone, or a window's upper end, is therefore no sign that it's stable. In the other limit, if its carbon can also become graphite with no barrier, which may be too easy, the precursor alone first goes on depositing at 250 °C in rev-vdW-DF2. Only bare C atoms and chains become graphite, so any other fragments can jam the face, and delay that by over 100 K. Growth counts as self-limited at 200 to 275 °C in RPBE, but may not be saturated, since at up to 100 K less the deposit rises steeply with a longer dose. Near or below the simulated amounts of O*, DFT's layers rebuild the face or react, so their saturation is unsure, and a real face may go on reacting.", "rev-vdW-DF2": 423.0, "r²SCAN+rVV10": 598.0, "optB88-vdW": 498.0, "RPBE": 448.0}, {"member": "O2 and then H2", "note": "With shared crowding, none. The cycles already deposit from 498 K in rev-vdW-DF2 (solid MoO2), 523 K in r²SCAN+rVV10 (solid MoO2), 498 K in optB88-vdW (solid MoO2) and 473 K in RPBE (solid Mo4O11), and only the favouring of that solid keeps this from counting. How much of it would form wasn't calculated. At 375 °C rev-vdW-DF2 favours solid C after MoHCp(CO)3, by 1.28 eV an atom; and MoO2 after O2, by 1.53 eV an atom; and MoO2 after H2, by 0.14 eV an atom. The model keeps such atoms on top, for another dose to remove, so a real film may be less pure, or that solid. The precursor's carbon has no sink in the model's main runs, so any that stays shuts the face, and limits the growth by assumption. A lack of deposition by the precursor alone, or a window's upper end, is therefore no sign that it's stable. In the other limit, if its carbon can also become graphite with no barrier, which may be too easy, the precursor alone first goes on depositing at 250 °C in rev-vdW-DF2. Only bare C atoms and chains become graphite, so any other fragments can jam the face, and delay that by over 100 K. Growth counts as self-limited at 250 to 650 °C in RPBE, though it's unlimited at a lower temperature. Only thresholds tell the two apart, so it may still rise in step with the dose. At 250 °C in r²SCAN+rVV10 the cycles don't settle, but swing, and their mean is given. Such swings need the model's uniform layer, and may not be real. Near or below the simulated amounts of O*, DFT's layers rebuild the face or react, so their saturation is unsure, and a real face may go on reacting.", "rev-vdW-DF2": 623.0, "r²SCAN+rVV10": 673.0, "optB88-vdW": 648.0, "RPBE": 598.0}, {"member": "O2 and then NH3", "note": "With shared crowding, none. The cycles already deposit from 498 K in rev-vdW-DF2 (solid MoO2), 523 K in r²SCAN+rVV10 (solid MoO2), 498 K in optB88-vdW (solid MoO2) and 473 K in RPBE (solid Mo4O11), and only the favouring of that solid keeps this from counting. How much of it would form wasn't calculated. At 400 °C rev-vdW-DF2 favours solid C after MoHCp(CO)3, by 1.32 eV an atom; and MoO2 after O2, by 1.51 eV an atom; and MoO2 after NH3, by 1.24 eV an atom. The model keeps such atoms on top, for another dose to remove, so a real film may be less pure, or that solid. The precursor's carbon has no sink in the model's main runs, so any that stays shuts the face, and limits the growth by assumption. A lack of deposition by the precursor alone, or a window's upper end, is therefore no sign that it's stable. In the other limit, if its carbon can also become graphite with no barrier, which may be too easy, the precursor alone first goes on depositing at 250 °C in rev-vdW-DF2. Only bare C atoms and chains become graphite, so any other fragments can jam the face, and delay that by over 100 K. Growth counts as self-limited at 250 to 650 °C in RPBE, though it's unlimited at a lower temperature. Only thresholds tell the two apart, so it may still rise in step with the dose. Near or below the simulated amounts of O*, DFT's layers rebuild the face or react, so their saturation is unsure, and a real face may go on reacting.", "rev-vdW-DF2": 648.0, "r²SCAN+rVV10": 698.0, "optB88-vdW": 673.0, "RPBE": 598.0}, {"member": "O3", "note": "With shared crowding, none. The cycles already deposit from 498 K in rev-vdW-DF2 (solid MoO2), 523 K in r²SCAN+rVV10 (solid MoO2), 498 K in optB88-vdW (solid MoO2) and 473 K in RPBE (solid Mo4O11), and only the favouring of that solid keeps this from counting. How much of it would form wasn't calculated. At 400 °C rev-vdW-DF2 favours solid C after MoHCp(CO)3, by 1.32 eV an atom; and MoO2 after O3, by 1.65 eV an atom. The model keeps such atoms on top, for another dose to remove, so a real film may be less pure, or that solid. With O2 or O3 alone, all 12 checked published processes of Co, Cu, Ni and W gave oxides, which can't grow in these cycles, so the growth of metallic Mo is probably false. The precursor's carbon has no sink in the model's main runs, so any that stays shuts the face, and limits the growth by assumption. A lack of deposition by the precursor alone, or a window's upper end, is therefore no sign that it's stable. In the other limit, if its carbon can also become graphite with no barrier, which may be too easy, the precursor alone first goes on depositing at 250 °C in rev-vdW-DF2. Only bare C atoms and chains become graphite, so any other fragments can jam the face, and delay that by over 100 K. Growth counts as self-limited at 250 to 650 °C in RPBE, though it's unlimited at a lower temperature. Only thresholds tell the two apart, so it may still rise in step with the dose. Near or below the simulated amounts of O*, DFT's layers rebuild the face or react, so their saturation is unsure, and a real face may go on reacting.", "rev-vdW-DF2": 648.0, "r²SCAN+rVV10": 698.0, "optB88-vdW": 673.0, "RPBE": 598.0}, {"member": "O3 and then H2", "note": "With shared crowding, none. The cycles already deposit from 498 K in rev-vdW-DF2 (solid MoO2), 523 K in r²SCAN+rVV10 (solid MoO2), 498 K in optB88-vdW (solid MoO2) and 473 K in RPBE (solid Mo4O11), and only the favouring of that solid keeps this from counting. How much of it would form wasn't calculated. At 375 °C rev-vdW-DF2 favours solid C after MoHCp(CO)3, by 1.28 eV an atom; and MoO2 after O3, by 1.67 eV an atom; and MoO2 after H2, by 0.14 eV an atom. The model keeps such atoms on top, for another dose to remove, so a real film may be less pure, or that solid. The precursor's carbon has no sink in the model's main runs, so any that stays shuts the face, and limits the growth by assumption. A lack of deposition by the precursor alone, or a window's upper end, is therefore no sign that it's stable. In the other limit, if its carbon can also become graphite with no barrier, which may be too easy, the precursor alone first goes on depositing at 250 °C in rev-vdW-DF2. Only bare C atoms and chains become graphite, so any other fragments can jam the face, and delay that by over 100 K. Growth counts as self-limited at 250 to 650 °C in RPBE, though it's unlimited at a lower temperature. Only thresholds tell the two apart, so it may still rise in step with the dose. At 250 °C in r²SCAN+rVV10 the cycles don't settle, but swing, and their mean is given. Such swings need the model's uniform layer, and may not be real. Near or below the simulated amounts of O*, DFT's layers rebuild the face or react, so their saturation is unsure, and a real face may go on reacting.", "rev-vdW-DF2": 623.0, "r²SCAN+rVV10": 673.0, "optB88-vdW": 648.0, "RPBE": 598.0}, {"member": "chd", "note": "None up to 923 K in rev-vdW-DF2, r²SCAN+rVV10, optB88-vdW and RPBE. The precursor's carbon has no sink in the model's main runs, so any that stays shuts the face, and limits the growth by assumption. A lack of deposition by the precursor alone, or a window's upper end, is therefore no sign that it's stable. In the other limit, if its carbon can also become graphite with no barrier, which may be too easy, the precursor alone first goes on depositing at 250 °C in rev-vdW-DF2. Only bare C atoms and chains become graphite, so any other fragments can jam the face, and delay that by over 100 K."}], "agreement": {"margin": 25.0, "all methods but RPBE": {"on_each_member's_sign": {"agree": 10, "disagree": 0}, "on_each_pair's_order": {"agree": 23, "disagree": 0, "too_close_to_tell": 22}}, "all methods": {"on_each_member's_sign": {"agree": 10, "disagree": 0}, "on_each_pair's_order": {"agree": 23, "disagree": 0, "too_close_to_tell": 22}}, "r²SCAN+rVV10 against rev-vdW-DF2": {"on_each_member's_sign": {"agree": 10, "disagree": 0}, "on_each_pair's_order": {"agree": 23, "disagree": 0, "too_close_to_tell": 22}, "mean_difference": 60.0, "mean_absolute_difference_as_percent_of_the_mean_size": 9.4, "mean_absolute_difference_in_changes_between_members_as_percent_of_their_mean_size": 36.0}, "optB88-vdW against rev-vdW-DF2": {"on_each_member's_sign": {"agree": 10, "disagree": 0}, "on_each_pair's_order": {"agree": 23, "disagree": 0, "too_close_to_tell": 22}, "mean_difference": 25.0, "mean_absolute_difference_as_percent_of_the_mean_size": 3.9, "mean_absolute_difference_in_changes_between_members_as_percent_of_their_mean_size": 22.7}, "RPBE against rev-vdW-DF2": {"on_each_member's_sign": {"agree": 10, "disagree": 0}, "on_each_pair's_order": {"agree": 23, "disagree": 0, "too_close_to_tell": 22}, "mean_difference": -12.5, "mean_absolute_difference_as_percent_of_the_mean_size": 7.4, "mean_absolute_difference_in_changes_between_members_as_percent_of_their_mean_size": 67.3}}}, {"quantity": "the width of the film's window of self-limited growth up to 400 °C, in K (25 for each temperature in it)", "methods_and_checks": ["Our own mean-field simulations of thermal ALD on one face of the film, every 25 °C from 50 to 650 °C, with rate constants from plane-wave DFT: rev-vdW-DF2's structures and vibrations, and each functional's single points. Doses are 10 Pa of the precursor for 2 s and 100 Pa of each co-reactant for 10 s. optB88-vdW is close kin to rev-vdW-DF2, and RPBE has no dispersion, which can give a molecule a false barrier to landing. The model has only the film's own surface and buries free carbon only where a quantity says so, so it can miss the decomposition that ends a real window. It assumes that by-products never return, so that an uphill cycle can run, that a dose of Si or B limits itself, and that just one layer of a compound film can react in a cycle, and mixes freely. It also assumes that H and a co-reactant's own species don't crowd the precursor's, though in DFT's layers they do. Many windows rest on that, so a note gives rev-vdW-DF2's value with shared crowding where it differs. Each cycle has its own list of steps, whose choice can change a carbon-bearing precursor's growth hundreds of times, and decide whether there is any. A full layer can jam, since a step's products need their whole size in it, which can give a false lack of growth. Growth can be very sensitive to those sizes: making one residue 7% smaller cut one cycle's a hundredfold, and giving fragments that differ only in H their own sizes, in place of one, moved some onsets by over 200 K, in several functionals alike. Growth counts as the film's where it's near its composition, the precursor doesn't go on depositing with its residues, and no one foreign solid stays favoured, with over one atom a nm² of its foreign elements on the face, through all the doses (in unlimited growth, the precursor's) of the last cycle, or of most of the last ones where they swing. One usually is after some dose, so a real film may be impure. Growth doesn't count as self-limited where a longer dose of the precursor, or of a co-reactant with Al or Zn, was found to raise the deposit steeply, to several layers. All four functionals put every checked deposition from a halide, a carbonyl or RuO4 too far uphill, by about half of its enthalpy's mean size, so a lack of growth, or etching, may be false even where they agree. This model missed our pass mark against published processes (70% of each outcome right, and temperatures within 50 K, better than guessing their median and 75% in order). So did an earlier version, whose cases guided its changes. It ran at its own doses, on flat faces, and is fitted to no case, but wasn't built blind to any. Growth counted, self-limited or not, at any temperature that the paper tried, unless one foreign solid stayed favoured. The figures are rev-vdW-DF2's. Its new cases are too few for a pass. Of 6 processes that grew the metal, it grew it in 3, but all of those are just old cases with one more dose. In 6 that grew an oxide or a nitride, it grew no metal, but nothing else either. For 7 precursors, its temperatures of decomposition were a mean 219 K from the published ones (42% of the absolute temperature; +162 K with its sign), or 120 K (23%; +40 K) if their carbon can become graphite, against 85 K for guessing their median. Many of the published ones are only upper bounds, and one is disputed. On the old cases, which are no test of the changes, it grew the metal in 19 of the 24 that did (RPBE in 4, and rev-vdW-DF2 in 2 if every adsorbate crowds every other), and wrongly in 3 of the 11 that didn't. It was off by 78 K (16%; +58 K) in 18 lowest reported temperatures of growth, against 47 K for guessing, and by 267 K (50%; +255 K) in 8 of decomposition, or 126 K (24%; +37 K) with graphite, against 86 K. Temperatures outside 50 to 650 °C count as those ends, and without graphite 9 of the 15 precursors didn't decompose below 650 °C. Most of the processes that grew the metal burn the ligands of Ru, Rh or Ir, and none confirms the model's growth from a chloride, or of a silicide or an aluminide. The model also missed our pass mark on published processes for Co, Cu, Ni, Pt, W and four nitrides, with no silicide or aluminide among them. They were listed beforehand, but the model was then changed after runs on closely related cycles, and a few weren't calculated. In rev-vdW-DF2 it grew the metal in 13 of 15 that did (7 if every adsorbate crowds every other, and 4 in RPBE), though two of those were only a Cu precursor's own decomposition. The count stayed at 13 until more of nitrogen's steps were added, which made it 14, but that came after these results had been seen, so the gain is no test. It grew the metal in just 2 of 12 more that had been set aside as poorer tests. It grew a conducting nitride in 2 of 10 that did, and only from 450 °C. Of 28 that gave an oxide, another nitride or nothing, it wrongly grew the conductor in 11 (4 with that crowding), and nothing in 14. With O₂ or O₃ as the only co-reactant, all 12 processes of Co, Cu, Ni and W really gave oxides, but it gave the metal in 7. It was off by a mean 122 K (23% of the absolute temperature; +89 K with its sign) in 11 lowest reported temperatures of growth, most of all on the nitrides, against 79 K for guessing their median. In 11 temperatures of decomposition, many only bounds and none on Cu or Ni, it was off by 264 K (51%; +264 K), or 135 K (26%; +84 K) with graphite, against 66 K. Those figures count as 650 °C the 2 that didn't grow below that, and the 7 that didn't decompose (1 with graphite)."], "members": [{"member": "(CH3)2NNH2", "note": "The precursor's carbon has no sink in the model's main runs, so any that stays shuts the face, and limits the growth by assumption. A lack of deposition by the precursor alone, or a window's upper end, is therefore no sign that it's stable. In the other limit, if its carbon can also become graphite with no barrier, which may be too easy, the precursor alone first goes on depositing at 250 °C in rev-vdW-DF2. Only bare C atoms and chains become graphite, so any other fragments can jam the face, and delay that by over 100 K.", "rev-vdW-DF2": 0.0, "r²SCAN+rVV10": 0.0, "optB88-vdW": 0.0, "RPBE": 0.0}, {"member": "(CH3)3CNH2", "note": "The precursor's carbon has no sink in the model's main runs, so any that stays shuts the face, and limits the growth by assumption. A lack of deposition by the precursor alone, or a window's upper end, is therefore no sign that it's stable. In the other limit, if its carbon can also become graphite with no barrier, which may be too easy, the precursor alone first goes on depositing at 250 °C in rev-vdW-DF2. Only bare C atoms and chains become graphite, so any other fragments can jam the face, and delay that by over 100 K.", "rev-vdW-DF2": 0.0, "r²SCAN+rVV10": 0.0, "optB88-vdW": 0.0, "RPBE": 0.0}, {"member": "CH3CH(CH3)OH", "note": "The precursor's carbon has no sink in the model's main runs, so any that stays shuts the face, and limits the growth by assumption. A lack of deposition by the precursor alone, or a window's upper end, is therefore no sign that it's stable. In the other limit, if its carbon can also become graphite with no barrier, which may be too easy, the precursor alone first goes on depositing at 250 °C in rev-vdW-DF2. Only bare C atoms and chains become graphite, so any other fragments can jam the face, and delay that by over 100 K.", "rev-vdW-DF2": 0.0, "r²SCAN+rVV10": 0.0, "optB88-vdW": 0.0, "RPBE": 0.0}, {"member": "CH3CH2I and then H2", "note": "The precursor's carbon has no sink in the model's main runs, so any that stays shuts the face, and limits the growth by assumption. A lack of deposition by the precursor alone, or a window's upper end, is therefore no sign that it's stable. In the other limit, if its carbon can also become graphite with no barrier, which may be too easy, the precursor alone first goes on depositing at 250 °C in rev-vdW-DF2. Only bare C atoms and chains become graphite, so any other fragments can jam the face, and delay that by over 100 K.", "rev-vdW-DF2": 0.0, "r²SCAN+rVV10": 0.0, "optB88-vdW": 0.0, "RPBE": 0.0}, {"member": "CH3CH2OH", "note": "The precursor's carbon has no sink in the model's main runs, so any that stays shuts the face, and limits the growth by assumption. A lack of deposition by the precursor alone, or a window's upper end, is therefore no sign that it's stable. In the other limit, if its carbon can also become graphite with no barrier, which may be too easy, the precursor alone first goes on depositing at 250 °C in rev-vdW-DF2. Only bare C atoms and chains become graphite, so any other fragments can jam the face, and delay that by over 100 K.", "rev-vdW-DF2": 0.0, "r²SCAN+rVV10": 0.0, "optB88-vdW": 0.0, "RPBE": 0.0}, {"member": "CH3OH", "note": "The precursor's carbon has no sink in the model's main runs, so any that stays shuts the face, and limits the growth by assumption. A lack of deposition by the precursor alone, or a window's upper end, is therefore no sign that it's stable. In the other limit, if its carbon can also become graphite with no barrier, which may be too easy, the precursor alone first goes on depositing at 250 °C in rev-vdW-DF2. Only bare C atoms and chains become graphite, so any other fragments can jam the face, and delay that by over 100 K.", "rev-vdW-DF2": 0.0, "r²SCAN+rVV10": 0.0, "optB88-vdW": 0.0, "RPBE": 0.0}, {"member": "H2", "note": "The precursor's carbon has no sink in the model's main runs, so any that stays shuts the face, and limits the growth by assumption. A lack of deposition by the precursor alone, or a window's upper end, is therefore no sign that it's stable. In the other limit, if its carbon can also become graphite with no barrier, which may be too easy, the precursor alone first goes on depositing at 250 °C in rev-vdW-DF2. Only bare C atoms and chains become graphite, so any other fragments can jam the face, and delay that by over 100 K.", "rev-vdW-DF2": 0.0, "r²SCAN+rVV10": 0.0, "optB88-vdW": 0.0, "RPBE": 0.0}, {"member": "H2O", "note": "The precursor's carbon has no sink in the model's main runs, so any that stays shuts the face, and limits the growth by assumption. A lack of deposition by the precursor alone, or a window's upper end, is therefore no sign that it's stable. In the other limit, if its carbon can also become graphite with no barrier, which may be too easy, the precursor alone first goes on depositing at 250 °C in rev-vdW-DF2. Only bare C atoms and chains become graphite, so any other fragments can jam the face, and delay that by over 100 K. Near or below the simulated amounts of O*, DFT's layers rebuild the face or react, so their saturation is unsure, and a real face may go on reacting.", "rev-vdW-DF2": 0.0, "r²SCAN+rVV10": 0.0, "optB88-vdW": 0.0, "RPBE": 0.0}, {"member": "H2O2", "note": "With shared crowding, 0 K. The precursor's own deposition leaves 0 K of rev-vdW-DF2's window if its carbon can also become graphite with no barrier. At 400 °C rev-vdW-DF2 favours solid C after MoHCp(CO)3, by 1.32 eV an atom; and MoO2 after H2O2, by 1.44 eV an atom. The model keeps such atoms on top, for another dose to remove, so a real film may be less pure, or that solid. The precursor's carbon has no sink in the model's main runs, so any that stays shuts the face, and limits the growth by assumption. A lack of deposition by the precursor alone, or a window's upper end, is therefore no sign that it's stable. In the other limit, if its carbon can also become graphite with no barrier, which may be too easy, the precursor alone first goes on depositing at 250 °C in rev-vdW-DF2. Only bare C atoms and chains become graphite, so any other fragments can jam the face, and delay that by over 100 K. Growth counts as self-limited at 250 to 650 °C in RPBE, though it's unlimited at a lower temperature. Only thresholds tell the two apart, so it may still rise in step with the dose. Near or below the simulated amounts of O*, DFT's layers rebuild the face or react, so their saturation is unsure, and a real face may go on reacting.", "rev-vdW-DF2": 50.0, "r²SCAN+rVV10": 0.0, "optB88-vdW": 25.0, "RPBE": 100.0}, {"member": "HCHO", "note": "The precursor's carbon has no sink in the model's main runs, so any that stays shuts the face, and limits the growth by assumption. A lack of deposition by the precursor alone, or a window's upper end, is therefore no sign that it's stable. In the other limit, if its carbon can also become graphite with no barrier, which may be too easy, the precursor alone first goes on depositing at 250 °C in rev-vdW-DF2. Only bare C atoms and chains become graphite, so any other fragments can jam the face, and delay that by over 100 K. In rev-vdW-DF2 the equations couldn't be integrated at some temperatures up to 400 °C, which count as giving no growth. Near or below the simulated amounts of O*, DFT's layers rebuild the face or react, so their saturation is unsure, and a real face may go on reacting.", "rev-vdW-DF2": 0.0, "r²SCAN+rVV10": 0.0, "optB88-vdW": 0.0, "RPBE": 0.0}, {"member": "HCOOH", "note": "The precursor's carbon has no sink in the model's main runs, so any that stays shuts the face, and limits the growth by assumption. A lack of deposition by the precursor alone, or a window's upper end, is therefore no sign that it's stable. In the other limit, if its carbon can also become graphite with no barrier, which may be too easy, the precursor alone first goes on depositing at 250 °C in rev-vdW-DF2. Only bare C atoms and chains become graphite, so any other fragments can jam the face, and delay that by over 100 K. At 350 and 525 °C in r²SCAN+rVV10 the cycles don't settle, but swing, and their mean is given. Such swings need the model's uniform layer, and may not be real. Near or below the simulated amounts of O*, DFT's layers rebuild the face or react, so their saturation is unsure, and a real face may go on reacting.", "rev-vdW-DF2": 0.0, "r²SCAN+rVV10": 0.0, "optB88-vdW": 0.0, "RPBE": 0.0}, {"member": "HI and then H2", "note": "The precursor's carbon has no sink in the model's main runs, so any that stays shuts the face, and limits the growth by assumption. A lack of deposition by the precursor alone, or a window's upper end, is therefore no sign that it's stable. In the other limit, if its carbon can also become graphite with no barrier, which may be too easy, the precursor alone first goes on depositing at 250 °C in rev-vdW-DF2. Only bare C atoms and chains become graphite, so any other fragments can jam the face, and delay that by over 100 K.", "rev-vdW-DF2": 0.0, "r²SCAN+rVV10": 0.0, "optB88-vdW": 0.0, "RPBE": 0.0}, {"member": "N2H4", "note": "The precursor's carbon has no sink in the model's main runs, so any that stays shuts the face, and limits the growth by assumption. A lack of deposition by the precursor alone, or a window's upper end, is therefore no sign that it's stable. In the other limit, if its carbon can also become graphite with no barrier, which may be too easy, the precursor alone first goes on depositing at 250 °C in rev-vdW-DF2. Only bare C atoms and chains become graphite, so any other fragments can jam the face, and delay that by over 100 K. Near or below the simulated amounts of NH* and N*, DFT's layers rebuild the face or react, so their saturation is unsure, and a real face may go on reacting.", "rev-vdW-DF2": 0.0, "r²SCAN+rVV10": 0.0, "optB88-vdW": 0.0, "RPBE": 0.0}, {"member": "N2O", "note": "With shared crowding, 0 K. The precursor's own deposition leaves 0 K of rev-vdW-DF2's window if its carbon can also become graphite with no barrier. At 400 °C rev-vdW-DF2 favours solid C after MoHCp(CO)3, by 1.32 eV an atom; and MoO2 after N2O, by 1.63 eV an atom. The model keeps such atoms on top, for another dose to remove, so a real film may be less pure, or that solid. The precursor's carbon has no sink in the model's main runs, so any that stays shuts the face, and limits the growth by assumption. A lack of deposition by the precursor alone, or a window's upper end, is therefore no sign that it's stable. In the other limit, if its carbon can also become graphite with no barrier, which may be too easy, the precursor alone first goes on depositing at 250 °C in rev-vdW-DF2. Only bare C atoms and chains become graphite, so any other fragments can jam the face, and delay that by over 100 K. Growth counts as self-limited at 250 to 650 °C in RPBE, though it's unlimited at a lower temperature. Only thresholds tell the two apart, so it may still rise in step with the dose. Near or below the simulated amounts of O*, DFT's layers rebuild the face or react, so their saturation is unsure, and a real face may go on reacting.", "rev-vdW-DF2": 50.0, "r²SCAN+rVV10": 0.0, "optB88-vdW": 25.0, "RPBE": 100.0}, {"member": "NH3", "note": "The precursor's carbon has no sink in the model's main runs, so any that stays shuts the face, and limits the growth by assumption. A lack of deposition by the precursor alone, or a window's upper end, is therefore no sign that it's stable. In the other limit, if its carbon can also become graphite with no barrier, which may be too easy, the precursor alone first goes on depositing at 250 °C in rev-vdW-DF2. Only bare C atoms and chains become graphite, so any other fragments can jam the face, and delay that by over 100 K.", "rev-vdW-DF2": 0.0, "r²SCAN+rVV10": 0.0, "optB88-vdW": 0.0, "RPBE": 0.0}, {"member": "NH3 and then H2", "note": "The precursor's carbon has no sink in the model's main runs, so any that stays shuts the face, and limits the growth by assumption. A lack of deposition by the precursor alone, or a window's upper end, is therefore no sign that it's stable. In the other limit, if its carbon can also become graphite with no barrier, which may be too easy, the precursor alone first goes on depositing at 250 °C in rev-vdW-DF2. Only bare C atoms and chains become graphite, so any other fragments can jam the face, and delay that by over 100 K.", "rev-vdW-DF2": 0.0, "r²SCAN+rVV10": 0.0, "optB88-vdW": 0.0, "RPBE": 0.0}, {"member": "O2", "note": "With shared crowding, 0 K. The precursor's own deposition leaves 0 K of rev-vdW-DF2's window if its carbon can also become graphite with no barrier. At 400 °C rev-vdW-DF2 favours solid C after MoHCp(CO)3, by 1.32 eV an atom; and MoO2 after O2, by 1.51 eV an atom. The model keeps such atoms on top, for another dose to remove, so a real film may be less pure, or that solid. With O2 or O3 alone, all 12 checked published processes of Co, Cu, Ni and W gave oxides, which can't grow in these cycles, so the growth of metallic Mo is probably false. The precursor's carbon has no sink in the model's main runs, so any that stays shuts the face, and limits the growth by assumption. A lack of deposition by the precursor alone, or a window's upper end, is therefore no sign that it's stable. In the other limit, if its carbon can also become graphite with no barrier, which may be too easy, the precursor alone first goes on depositing at 250 °C in rev-vdW-DF2. Only bare C atoms and chains become graphite, so any other fragments can jam the face, and delay that by over 100 K. Growth counts as self-limited at 250 to 650 °C in RPBE, though it's unlimited at a lower temperature. Only thresholds tell the two apart, so it may still rise in step with the dose. Near or below the simulated amounts of O*, DFT's layers rebuild the face or react, so their saturation is unsure, and a real face may go on reacting.", "rev-vdW-DF2": 50.0, "r²SCAN+rVV10": 0.0, "optB88-vdW": 25.0, "RPBE": 100.0}, {"member": "O2 and then CH3OH", "note": "With shared crowding, 0 K. The precursor's own deposition leaves 100 K of rev-vdW-DF2's window if its carbon can also become graphite with no barrier. At 275 °C rev-vdW-DF2 favours solid C after MoHCp(CO)3, by 0.84 eV an atom; and MoO2 after O2, by 1.62 eV an atom; and MoC after CH3OH, by 0.34 eV an atom. The model keeps such atoms on top, for another dose to remove, so a real film may be less pure, or that solid. The precursor's carbon has no sink in the model's main runs, so any that stays shuts the face, and limits the growth by assumption. A lack of deposition by the precursor alone, or a window's upper end, is therefore no sign that it's stable. In the other limit, if its carbon can also become graphite with no barrier, which may be too easy, the precursor alone first goes on depositing at 250 °C in rev-vdW-DF2. Only bare C atoms and chains become graphite, so any other fragments can jam the face, and delay that by over 100 K. Growth counts as self-limited at 200 to 275 °C in RPBE, but may not be saturated, since at up to 100 K less the deposit rises steeply with a longer dose. Near or below the simulated amounts of O*, DFT's layers rebuild the face or react, so their saturation is unsure, and a real face may go on reacting.", "rev-vdW-DF2": 275.0, "r²SCAN+rVV10": 100.0, "optB88-vdW": 125.0, "RPBE": 200.0}, {"member": "O2 and then H2", "note": "With shared crowding, 0 K. The precursor's own deposition leaves 0 K of rev-vdW-DF2's window if its carbon can also become graphite with no barrier. At 375 °C rev-vdW-DF2 favours solid C after MoHCp(CO)3, by 1.28 eV an atom; and MoO2 after O2, by 1.53 eV an atom; and MoO2 after H2, by 0.14 eV an atom. The model keeps such atoms on top, for another dose to remove, so a real film may be less pure, or that solid. The precursor's carbon has no sink in the model's main runs, so any that stays shuts the face, and limits the growth by assumption. A lack of deposition by the precursor alone, or a window's upper end, is therefore no sign that it's stable. In the other limit, if its carbon can also become graphite with no barrier, which may be too easy, the precursor alone first goes on depositing at 250 °C in rev-vdW-DF2. Only bare C atoms and chains become graphite, so any other fragments can jam the face, and delay that by over 100 K. Growth counts as self-limited at 250 to 650 °C in RPBE, though it's unlimited at a lower temperature. Only thresholds tell the two apart, so it may still rise in step with the dose. At 250 °C in r²SCAN+rVV10 the cycles don't settle, but swing, and their mean is given. Such swings need the model's uniform layer, and may not be real. Near or below the simulated amounts of O*, DFT's layers rebuild the face or react, so their saturation is unsure, and a real face may go on reacting.", "rev-vdW-DF2": 75.0, "r²SCAN+rVV10": 25.0, "optB88-vdW": 50.0, "RPBE": 100.0}, {"member": "O2 and then NH3", "note": "With shared crowding, 0 K. The precursor's own deposition leaves 0 K of rev-vdW-DF2's window if its carbon can also become graphite with no barrier. At 400 °C rev-vdW-DF2 favours solid C after MoHCp(CO)3, by 1.32 eV an atom; and MoO2 after O2, by 1.51 eV an atom; and MoO2 after NH3, by 1.24 eV an atom. The model keeps such atoms on top, for another dose to remove, so a real film may be less pure, or that solid. The precursor's carbon has no sink in the model's main runs, so any that stays shuts the face, and limits the growth by assumption. A lack of deposition by the precursor alone, or a window's upper end, is therefore no sign that it's stable. In the other limit, if its carbon can also become graphite with no barrier, which may be too easy, the precursor alone first goes on depositing at 250 °C in rev-vdW-DF2. Only bare C atoms and chains become graphite, so any other fragments can jam the face, and delay that by over 100 K. Growth counts as self-limited at 250 to 650 °C in RPBE, though it's unlimited at a lower temperature. Only thresholds tell the two apart, so it may still rise in step with the dose. Near or below the simulated amounts of O*, DFT's layers rebuild the face or react, so their saturation is unsure, and a real face may go on reacting.", "rev-vdW-DF2": 50.0, "r²SCAN+rVV10": 0.0, "optB88-vdW": 25.0, "RPBE": 100.0}, {"member": "O3", "note": "With shared crowding, 0 K. The precursor's own deposition leaves 0 K of rev-vdW-DF2's window if its carbon can also become graphite with no barrier. At 400 °C rev-vdW-DF2 favours solid C after MoHCp(CO)3, by 1.32 eV an atom; and MoO2 after O3, by 1.65 eV an atom. The model keeps such atoms on top, for another dose to remove, so a real film may be less pure, or that solid. With O2 or O3 alone, all 12 checked published processes of Co, Cu, Ni and W gave oxides, which can't grow in these cycles, so the growth of metallic Mo is probably false. The precursor's carbon has no sink in the model's main runs, so any that stays shuts the face, and limits the growth by assumption. A lack of deposition by the precursor alone, or a window's upper end, is therefore no sign that it's stable. In the other limit, if its carbon can also become graphite with no barrier, which may be too easy, the precursor alone first goes on depositing at 250 °C in rev-vdW-DF2. Only bare C atoms and chains become graphite, so any other fragments can jam the face, and delay that by over 100 K. Growth counts as self-limited at 250 to 650 °C in RPBE, though it's unlimited at a lower temperature. Only thresholds tell the two apart, so it may still rise in step with the dose. Near or below the simulated amounts of O*, DFT's layers rebuild the face or react, so their saturation is unsure, and a real face may go on reacting.", "rev-vdW-DF2": 50.0, "r²SCAN+rVV10": 0.0, "optB88-vdW": 25.0, "RPBE": 100.0}, {"member": "O3 and then H2", "note": "With shared crowding, 0 K. The precursor's own deposition leaves 0 K of rev-vdW-DF2's window if its carbon can also become graphite with no barrier. At 375 °C rev-vdW-DF2 favours solid C after MoHCp(CO)3, by 1.28 eV an atom; and MoO2 after O3, by 1.67 eV an atom; and MoO2 after H2, by 0.14 eV an atom. The model keeps such atoms on top, for another dose to remove, so a real film may be less pure, or that solid. The precursor's carbon has no sink in the model's main runs, so any that stays shuts the face, and limits the growth by assumption. A lack of deposition by the precursor alone, or a window's upper end, is therefore no sign that it's stable. In the other limit, if its carbon can also become graphite with no barrier, which may be too easy, the precursor alone first goes on depositing at 250 °C in rev-vdW-DF2. Only bare C atoms and chains become graphite, so any other fragments can jam the face, and delay that by over 100 K. Growth counts as self-limited at 250 to 650 °C in RPBE, though it's unlimited at a lower temperature. Only thresholds tell the two apart, so it may still rise in step with the dose. At 250 °C in r²SCAN+rVV10 the cycles don't settle, but swing, and their mean is given. Such swings need the model's uniform layer, and may not be real. Near or below the simulated amounts of O*, DFT's layers rebuild the face or react, so their saturation is unsure, and a real face may go on reacting.", "rev-vdW-DF2": 75.0, "r²SCAN+rVV10": 25.0, "optB88-vdW": 50.0, "RPBE": 100.0}, {"member": "chd", "note": "The precursor's carbon has no sink in the model's main runs, so any that stays shuts the face, and limits the growth by assumption. A lack of deposition by the precursor alone, or a window's upper end, is therefore no sign that it's stable. In the other limit, if its carbon can also become graphite with no barrier, which may be too easy, the precursor alone first goes on depositing at 250 °C in rev-vdW-DF2. Only bare C atoms and chains become graphite, so any other fragments can jam the face, and delay that by over 100 K.", "rev-vdW-DF2": 0.0, "r²SCAN+rVV10": 0.0, "optB88-vdW": 0.0, "RPBE": 0.0}], "agreement": {"margin": 25.0, "all methods but RPBE": {"on_each_member's_sign": {"agree": 1, "disagree": 0, "too_close_to_tell": 22}, "on_each_pair's_order": {"agree": 22, "disagree": 0, "too_close_to_tell": 231}}, "all methods": {"on_each_member's_sign": {"agree": 1, "disagree": 0, "too_close_to_tell": 22}, "on_each_pair's_order": {"agree": 22, "disagree": 0, "too_close_to_tell": 231}}, "r²SCAN+rVV10 against rev-vdW-DF2": {"on_each_member's_sign": {"agree": 1, "disagree": 0, "too_close_to_tell": 22}, "on_each_pair's_order": {"agree": 22, "disagree": 0, "too_close_to_tell": 231}, "mean_difference": -22.8, "mean_absolute_difference_as_percent_of_the_mean_size": 77.8, "mean_absolute_difference_in_changes_between_members_as_percent_of_their_mean_size": 73.5}, "optB88-vdW against rev-vdW-DF2": {"on_each_member's_sign": {"agree": 3, "disagree": 0, "too_close_to_tell": 20}, "on_each_pair's_order": {"agree": 52, "disagree": 0, "too_close_to_tell": 201}, "mean_difference": -14.1, "mean_absolute_difference_as_percent_of_the_mean_size": 48.1, "mean_absolute_difference_in_changes_between_members_as_percent_of_their_mean_size": 48.3}, "RPBE against rev-vdW-DF2": {"on_each_member's_sign": {"agree": 8, "disagree": 0, "too_close_to_tell": 15}, "on_each_pair's_order": {"agree": 127, "disagree": 0, "too_close_to_tell": 126}, "mean_difference": 9.78, "mean_absolute_difference_as_percent_of_the_mean_size": 55.6, "mean_absolute_difference_in_changes_between_members_as_percent_of_their_mean_size": 56.3}}}]}